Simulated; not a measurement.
{"material": "P-31m SrSb₂O₆(10-12) on Fm-3m AgCl(100)", "family": "junctions of semiconductors and insulators", "design": {"substrate": "AgCl", "film": "SrSb2O6", "fit": 1}, "method": "One abrupt interface between two stoichiometric slabs in vacuum, at 0 K, with the film strained to the substrate. Indices are on the axes of each space group's standard setting. Each crystal was relaxed beforehand in r²SCAN+rVV10 in VASP. The learned potential PET-MAD ranked its faces and endings, and with D3 chose the arrangement, and but for magnetic metals and some other magnets set the film's thinning and inner displacements and each slab's far face, which DFT holds as they are. r²SCAN+rVV10 in our DFT code (PAW, 480 eV, dipole correction) relaxed up to 6 Å on each side of the interface, and the same atoms of each slab alone, for up to three pairs of endings. The values are those of the pair with the highest work of separation less the cost of its two cuts, which is the potential's less what the bare slabs gain in DFT. Band edges are those of the unstrained bulk crystals in HSE06, plus any spin–orbit shift from r²SCAN in VASP, lined up by the atoms' potentials in each slab's middle, and followed to the interface along any field there.", "check_against_measurements": {"summary": "The valence offsets were compared with published measurements on 103 pairs, whatever face was measured, and the conduction offsets on 40, many of them derived from measured gaps. They were 0.91 and 0.93 eV off (root mean square). Half of the valence offsets were within 0.38 eV, but 19 missed by over 1 eV, and the worst by 3.9 eV. Sorted afterwards, those with a face that is said to be made neutral by a partly filled plane, or with a warning of a field, did no better than predicting no change, and those with a gap of over 6 eV were about 1.2 eV off. The work and the dipole are unchecked. About a fifth of the library was added after this comparison: most of its magnets, ordered alloys and semimetals, every crystal of over 24 atoms, and those with Pr, Nd or a noble gas.", "properties": {"valence offset": {"bar": "missed, with a mean error in a change of 0.92 eV, against a bar of 0.35 and 1.76 for predicting no change", "least_change_taken_as_resolved": "0.95 eV"}, "conduction offset": {"bar": "missed, with a mean error in a change of 0.70 eV, against a bar of 0.35 and 1.42 for predicting no change", "least_change_taken_as_resolved": "0.95 eV"}}}, "known_limit": "Our DFT code often warns that a k-mesh, which is shifted off Γ, lacks the crystal's symmetry. For 107 bulk crystals with that warning, the HSE06 gaps were within 0.1 eV of VASP's. Its effect on the slabs is untested.", "warnings": ["Nothing tests how far the two crystals would react in time, or whether this interface could be grown. Other faces, endings or oxygen contents can give very different values."], "caution": "Some of these results are doubtful; see the notes after them.", "substrate": {"formula": "AgCl", "space_group": "Fm-3m", "lattice_lengths_A": [5.502, 5.502, 5.502], "face": "(100)", "cells_in_the_ending": 1, "outer_planes_before_relaxing": "AgCl, AgCl at 2.8 Å", "on_the_relaxed_bare_face": "each element's outermost atom lies at a depth of 0.0 Å for Cl and 0.3 Å for Ag", "hse06_gap_eV": 2.36, "r2scan_rvv10_gap_without_spin_orbit_coupling_eV": 1.42, "spin_orbit_coupling_included": true, "bare_ionisation_energy_eV": 6.34, "bare_electron_affinity_eV": 3.98}, "film": {"formula": "SrSb2O6", "space_group": "P-31m", "lattice_lengths_A": [5.286, 5.286, 5.347], "face": "(10-12)", "cells_in_the_ending": 1, "outer_planes_before_relaxing": "SbO, O at 0.5 Å, SrO₂ at 1.0 Å, SbO at 1.6 Å", "on_the_relaxed_bare_face": "each element's outermost atom lies at a depth of 0.0 Å for O, 0.7 Å for Sb and 1.1 Å for Sr", "note": "The lattice lengths are the unstrained crystal's, and the bare levels the strained film's.", "hse06_gap_eV": 4.86, "r2scan_rvv10_gap_without_spin_orbit_coupling_eV": 3.7, "spin_orbit_coupling_included": true, "bare_ionisation_energy_eV": 8.77, "bare_electron_affinity_eV": 3.92}, "fit": "1 cell of SrSb₂O₆(10-12) on 4 of AgCl(100), with [1-210] along [001], in 60.5 Å² and 136 atoms; the film is strained by +4.1% and +3.8% in the plane and −3.3% along its normal", "values": {"valence_offset_eV": -2.15, "conduction_offset_eV": 0.34, "work_of_separation_J_per_m2": 0.75, "shortest_distance_across_A": 2.29, "interface_dipole_eV": 0.28, "alignment": "straddling (type I), with the lower conduction edge in AgCl and the higher valence edge in AgCl"}, "standard_errors": {}, "definitions": {"valence_offset_eV": "The film's valence edge less the substrate's.", "conduction_offset_eV": "The film's conduction edge less the substrate's.", "work_of_separation_J_per_m2": "The energy to part the interface into two relaxed slabs, with the film still strained.", "shortest_distance_across_A": "The shortest distance between an atom of the substrate and one of the film.", "interface_dipole_eV": "How far joining raises the film's levels against the substrate's, from where a common vacuum level puts them."}, "search": ["the learned potential PET-MAD, with D3's dispersion, relaxed 32 placings, and has a work of separation of 0.75 J/m² for this one", "AgCl ends, before relaxing and in one cell of its face, in AgCl, AgCl at 2.8 Å", "SrSb₂O₆ ends, before relaxing and in one cell of its face, in SbO, O at 0.5 Å, SrO₂ at 1.0 Å, SbO at 1.6 Å"], "other_endings": [], "bonding": "shortest distance across 2.29 Å (O–Ag, the film's atom first); contacts within 1.17 times their covalent radii and 0.7 Å of both atoms' shortest: O–Ag 5.0 per nm² at 2.29–2.44 Å, Sb–Cl 1.7 per nm² at 2.64 Å, Sr–Cl 5.0 per nm² at 3.09–3.36 Å, Sr–Ag 1.7 per nm² at 3.56 Å", "structure": {"cell_A": [[3.891, 3.891, 0.0], [-7.781, 7.781, 0.0], [0.0, 0.0, 51.84]], "symbols": "Ag Cl Ag Cl Ag Cl Ag Cl Ag Cl Ag Cl Ag Cl Ag Cl Ag Cl Ag Cl Ag Cl Ag Cl Ag Cl Ag Cl Ag Cl Ag Cl Ag Cl Ag Cl Ag Cl Ag Cl Ag Cl Ag Cl Ag Cl Ag Cl Ag Cl Ag Cl Ag Cl Ag Cl Ag Cl Ag Cl Ag Cl Ag Cl O Sb O O Sr O O Sb O O Sb O O Sr O O Sb O O Sb O O Sr O O Sb O O Sb O O Sr O O Sb O O Sb O O Sr O O Sb O O Sb O O Sr O O Sb O O Sb O O Sr O O Sb O O Sb O O Sr O O Sb O", "substrate_atoms": 64, "positions_from_the_learned_potential_A": [[-1.94, 5.86, 6.78], [-3.88, 3.92, 6.57], [-3.87, 3.91, 9.35], [-1.92, 5.86, 9.47], [-1.95, 5.84, 12.19], [-3.89, 3.89, 12.19], [-3.89, 3.89, 14.95], [-1.95, 5.84, 14.95], [-1.95, 5.84, 17.7], [-3.89, 3.89, 17.7], [-3.89, 3.89, 20.45], [-1.95, 5.84, 20.45], [-2.08, 5.81, 23.08], [0.03, 7.58, 23.19], [-0.23, 7.77, 26.7], [-2.34, 5.73, 25.69], [-5.83, 5.86, 6.78], [-3.88, 7.81, 6.57], [-3.87, 7.8, 9.35], [-5.81, 5.86, 9.47], [-5.84, 5.84, 12.19], [-3.89, 7.78, 12.19], [-3.89, 7.78, 14.95], [-5.84, 5.84, 14.95], [-5.84, 5.84, 17.7], [-3.89, 7.78, 17.7], [-3.89, 7.78, 20.45], [-5.84, 5.84, 20.45], [-1.96, 9.61, 23.16], [-4.01, 7.76, 23.1], [-4.68, 8.09, 25.68], [-2.07, 9.5, 25.73], [1.95, 1.97, 6.78], [0.01, 0.03, 6.57], [-7.76, 7.8, 9.35], [1.97, 1.97, 9.47], [1.95, 1.95, 12.19], [0.0, 0.0, 12.19], [0.0, 0.0, 14.95], [1.95, 1.95, 14.95], [1.95, 1.95, 17.7], [0.0, 0.0, 17.7], [0.0, 0.0, 20.45], [1.95, 1.95, 20.45], [1.94, 1.96, 23.42], [-0.04, 0.08, 23.23], [-7.44, 7.76, 26.53], [1.78, 2.58, 26.05], [-1.94, 1.97, 6.78], [0.01, 3.92, 6.57], [0.02, 3.91, 9.35], [-1.92, 1.97, 9.47], [-1.95, 1.95, 12.19], [0.0, 3.89, 12.19], [0.0, 3.89, 14.95], [-1.95, 1.95, 14.95], [-1.95, 1.95, 17.7], [0.0, 3.89, 17.7], [0.0, 3.89, 20.45], [-1.95, 1.95, 20.45], [-1.87, 1.95, 23.44], [-0.03, 3.91, 23.2], [0.26, 5.13, 25.59], [-1.5, 2.04, 26.74], [-1.57, 2.29, 45.27], [-2.99, 3.45, 44.57], [-0.82, 7.82, 45.08], [2.05, 3.4, 44.49], [-2.09, 9.73, 44.14], [-2.2, 5.05, 44.11], [-6.99, 8.48, 43.93], [-1.17, 1.17, 43.64], [0.95, 6.02, 43.11], [-4.23, 9.1, 43.14], [1.71, 2.21, 42.95], [-0.22, 2.63, 42.58], [-4.75, 6.45, 42.19], [-1.11, 5.09, 42.04], [2.44, 3.88, 42.02], [-2.13, 7.78, 41.71], [-4.09, 8.18, 41.36], [-5.91, 8.99, 41.2], [-3.29, 4.44, 40.8], [-5.1, 5.31, 40.59], [-3.16, 9.66, 40.31], [0.06, 5.56, 39.95], [-0.24, 0.47, 39.85], [-4.42, 7.04, 39.75], [-1.21, 2.91, 39.4], [-3.15, 3.39, 39.1], [-1.07, 8.16, 38.89], [1.56, 3.49, 38.57], [-0.26, 4.37, 38.36], [-2.2, 4.85, 38.07], [-6.76, 8.5, 37.72], [-3.17, 7.3, 37.62], [0.42, 6.08, 37.51], [-4.14, 9.73, 37.16], [1.69, 2.43, 36.87], [-0.12, 3.31, 36.66], [-5.27, 6.42, 36.34], [-7.08, 7.31, 36.13], [2.64, 3.9, 35.84], [-1.92, 7.54, 35.49], [-2.22, 2.45, 35.38], [-6.4, 9.02, 35.28], [-3.19, 4.88, 34.93], [-5.13, 5.37, 34.64], [-3.05, 10.14, 34.43], [-0.42, 5.47, 34.11], [-2.24, 6.35, 33.9], [-4.18, 6.83, 33.6], [-0.96, 2.7, 33.25], [-5.15, 9.28, 33.15], [-1.57, 8.07, 33.05], [1.66, 3.97, 32.68], [-0.29, 4.43, 32.4], [-2.1, 5.31, 32.18], [0.52, 0.74, 31.85], [-1.31, 1.56, 31.65], [0.64, 5.89, 31.34], [-3.91, 9.7, 31.02], [-4.21, 4.48, 30.96], [-0.61, 3.27, 30.79], [-5.17, 7.06, 30.46], [-7.1, 7.5, 30.14], [2.73, 4.46, 29.92], [-2.46, 7.58, 29.81], [-4.23, 8.54, 29.43], [-6.18, 8.98, 29.09], [-3.31, 4.74, 28.75], [0.68, 3.69, 28.72], [-3.56, 10.23, 28.56], [-0.58, 5.88, 28.16], [-2.41, 6.3, 28.31], [-3.93, 7.48, 27.74]], "relaxed_positions_A": [[-1.94, 5.86, 6.78], [-3.88, 3.92, 6.57], [-3.87, 3.91, 9.35], [-1.92, 5.86, 9.47], [-1.95, 5.84, 12.19], [-3.89, 3.89, 12.19], [-3.89, 3.89, 14.95], [-1.95, 5.84, 14.95], [-1.95, 5.84, 17.7], [-3.89, 3.89, 17.7], [-3.89, 3.89, 20.45], [-1.95, 5.84, 20.45], [-2.13, 5.77, 23.06], [0.03, 7.54, 23.24], [-0.28, 7.83, 26.7], [-2.31, 5.75, 25.7], [-5.83, 5.86, 6.78], [-3.88, 7.81, 6.57], [-3.87, 7.8, 9.35], [-5.81, 5.86, 9.47], [-5.84, 5.84, 12.19], [-3.89, 7.78, 12.19], [-3.89, 7.78, 14.95], [-5.84, 5.84, 14.95], [-5.84, 5.84, 17.7], [-3.89, 7.78, 17.7], [-3.89, 7.78, 20.45], [-5.84, 5.84, 20.45], [-1.94, 9.59, 23.14], [-3.99, 7.75, 23.11], [-4.71, 8.12, 25.65], [-2.06, 9.52, 25.72], [1.95, 1.97, 6.78], [0.01, 0.03, 6.57], [-7.76, 7.8, 9.35], [1.97, 1.97, 9.47], [1.95, 1.95, 12.19], [0.0, 0.0, 12.19], [0.0, 0.0, 14.95], [1.95, 1.95, 14.95], [1.95, 1.95, 17.7], [0.0, 0.0, 17.7], [0.0, 0.0, 20.45], [1.95, 1.95, 20.45], [1.93, 1.98, 23.33], [-0.02, 0.05, 23.25], [-7.5, 7.74, 26.49], [1.76, 2.53, 26.02], [-1.94, 1.97, 6.78], [0.01, 3.92, 6.57], [0.02, 3.91, 9.35], [-1.92, 1.97, 9.47], [-1.95, 1.95, 12.19], [0.0, 3.89, 12.19], [0.0, 3.89, 14.95], [-1.95, 1.95, 14.95], [-1.95, 1.95, 17.7], [0.0, 3.89, 17.7], [0.0, 3.89, 20.45], [-1.95, 1.95, 20.45], [-1.84, 1.92, 23.25], [-0.04, 3.91, 23.22], [0.33, 5.29, 25.47], [-1.53, 1.99, 26.82], [-1.55, 2.28, 45.23], [-2.97, 3.43, 44.52], [-0.81, 7.81, 45.03], [2.07, 3.38, 44.45], [-2.07, 9.72, 44.1], [-2.18, 5.04, 44.06], [-6.97, 8.46, 43.89], [-1.15, 1.16, 43.59], [0.97, 6.01, 43.07], [-4.21, 9.09, 43.09], [1.73, 2.2, 42.9], [-0.2, 2.62, 42.53], [-4.73, 6.44, 42.14], [-1.09, 5.08, 41.99], [2.46, 3.87, 41.97], [-2.11, 7.76, 41.67], [-4.07, 8.17, 41.31], [-5.89, 8.98, 41.16], [-3.27, 4.43, 40.75], [-5.08, 5.29, 40.54], [-3.14, 9.64, 40.27], [0.08, 5.55, 39.9], [-0.22, 0.46, 39.8], [-4.41, 7.03, 39.7], [-1.19, 2.89, 39.35], [-3.13, 3.38, 39.06], [-1.06, 8.15, 38.84], [1.57, 3.48, 38.53], [-0.24, 4.36, 38.31], [-2.18, 4.84, 38.02], [-6.74, 8.49, 37.67], [-3.15, 7.28, 37.57], [0.44, 6.07, 37.47], [-4.12, 9.72, 37.12], [1.71, 2.42, 36.82], [-0.1, 3.3, 36.61], [-5.25, 6.41, 36.29], [-7.06, 7.29, 36.08], [2.66, 3.89, 35.79], [-1.9, 7.53, 35.44], [-2.2, 2.44, 35.34], [-6.38, 9.01, 35.23], [-3.17, 4.87, 34.88], [-5.11, 5.35, 34.59], [-3.03, 10.13, 34.38], [-0.41, 5.46, 34.06], [-2.22, 6.34, 33.85], [-4.16, 6.82, 33.56], [-0.94, 2.69, 33.21], [-5.13, 9.26, 33.11], [-1.55, 8.05, 33.01], [1.67, 3.97, 32.65], [-0.27, 4.42, 32.36], [-2.08, 5.29, 32.15], [0.53, 0.73, 31.82], [-1.29, 1.55, 31.62], [0.66, 5.88, 31.3], [-3.91, 9.7, 30.99], [-4.2, 4.44, 30.89], [-0.6, 3.27, 30.76], [-5.17, 7.07, 30.43], [-7.09, 7.49, 30.11], [2.74, 4.44, 29.9], [-2.47, 7.59, 29.78], [-4.24, 8.55, 29.4], [-6.18, 8.98, 29.07], [-3.31, 4.77, 28.71], [0.68, 3.73, 28.66], [-3.57, 10.23, 28.53], [-0.58, 5.94, 28.2], [-2.41, 6.34, 28.27], [-3.92, 7.51, 27.71]], "largest_force_eV_per_A": 0.061}, "notes_on_the_results": {"warnings": ["The joined cell has rearranged, moving an atom of Ag in AgCl by 1.5 Å, and another search could end elsewhere."]}, "run_times": ["structure search with the learned potential PET-MAD and D3 (136 atoms): 315 s on 16 vCPUs (Intel Xeon).", "r²SCAN+rVV10 potentials and edges of a bulk crystal in our DFT code, 2 runs (2 to 9 atoms): 5 to 7 s each on 16 vCPUs (AMD EPYC, Intel Xeon).", "HSE06 band edges of a bulk crystal in our DFT code, 2 runs (2 to 9 atoms): 9 s each on 16 vCPUs (AMD EPYC, Intel Xeon).", "r²SCAN+rVV10 relaxation of a slab in our DFT code, 3 runs (64 to 136 atoms): 77 to 720 s each on 16 vCPUs (AMD EPYC).", "r²SCAN+rVV10 single point of a slab in our DFT code, 3 runs (64 to 136 atoms): 42 to 202 s each on 16 vCPUs (AMD EPYC, Intel Xeon)."]}